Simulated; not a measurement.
{"material": "Pm-3m VTc(100) on P4/nmm CaHCl(001)", "family": "metals on semiconductors and insulators", "design": {"substrate": "CaHCl", "film": "VTc", "fit": 1}, "method": "One abrupt interface between two stoichiometric slabs in vacuum, at 0 K, with the film strained to the substrate. Indices are on the axes of each space group's standard setting. Each crystal was relaxed beforehand in r²SCAN+rVV10 in VASP. The learned potential PET-MAD ranked its faces and endings, and with D3 chose the arrangement, and but for magnetic metals and some other magnets set the film's thinning and inner displacements and each slab's far face, which DFT holds as they are. r²SCAN+rVV10 in our DFT code (PAW, 480 eV, dipole correction) relaxed up to 6 Å on each side of the interface, and the same atoms of each slab alone, for up to three pairs of endings. The values are those of the pair with the highest work of separation less the cost of its two cuts, which is the potential's less what the bare slabs gain in DFT. Band edges are those of the unstrained bulk crystals in HSE06, plus any spin–orbit shift from r²SCAN in VASP, lined up by the atoms' potentials in each slab's middle, and followed to the interface along any field there.", "check_against_measurements": {"summary": "The barriers were compared with published measurements on 249 pairs, whatever face was measured and with a pair's two barriers related by its measured gap, and were 0.45 eV off for electrons and 0.53 for holes (root mean square), with the largest misses on wide gaps. Their differences between two substrates under one metal beat predicting none, though for electrons only narrowly without the gaps of over 5 eV, but those between two metals on one substrate didn't: they were 0.44 eV off against 0.38, though 70% of those measured at 0.2 eV or more had the right sign. The works were compared with those of 62 pairs, mostly from liquid drops on ceramics or glass and then raised by 28% (the median by which the solid metals' calculated surface energies exceed their liquids' measured surface tensions), and were 0.76 J/m² too high on average, most of all on nitrides, SiC and diamond, and their differences were worse than predicting none (1.04 against 0.54 J/m²). The dipole is unchecked. Where two metals' barriers were calculated to differ by 0.65 eV or more, the measured difference was typically a third of that, so a ranking of metals is the calculation's, and may not hold in real contacts. The 25 electron barriers that were calculated at 0.6 eV or less, with 1.5 eV or more for holes, were 0.5 eV too low on average. About a fifth of the library was added after this comparison: most of its magnets, ordered alloys and semimetals, every crystal of over 24 atoms, and those with Pr, Nd or a noble gas. Eleven electron barriers with those metals, seven of them Cr's, were then 0.77 eV off, or 0.43 without Cr on BN, which was 2.2 eV too low. Three more were stopped unfinished.", "properties": {"electron barrier": {"bar": "missed, with an error in a change of substrate of 0.63 eV, against a bar of 0.40 and 1.31 for predicting no change", "least_change_taken_as_resolved": "0.65 eV"}, "hole barrier": {"bar": "missed, with an error in a change of substrate of 0.80 eV, against a bar of 0.40 and 1.71 for predicting no change", "least_change_taken_as_resolved": "0.8 eV"}}, "failed": {"a barrier's change between two metals on one substrate": "an error of 0.44 eV, against a bar of 0.40 and 0.38 for predicting no change", "work of separation": "an error in a change of 1.04 J/m², against a bar of 0.45 and 0.54 for predicting no change"}}, "known_limit": "Against measurements of liquid metals on crystals with a gap, this method's works of separation did worse than predicting no change. They are those of ideal, clean faces, and can be many times the measured ones, above all on diamond, SiC and nitrides.", "warnings": ["Nothing tests how far the two crystals would react in time, or whether this interface could be grown. Other faces, endings or oxygen contents can give very different values."], "substrate": {"formula": "CaHCl", "space_group": "P4/nmm", "lattice_lengths_A": [3.808, 3.808, 6.808], "face": "(001)", "cells_in_the_ending": 1, "outer_planes_before_relaxing": "Cl, Ca at 1.1 Å, H₂ at 2.4 Å", "on_the_relaxed_bare_face": "each element's outermost atom lies at a depth of 0.0 Å for Cl, 1.1 Å for Ca and 2.5 Å for H", "hse06_gap_eV": 4.92, "r2scan_rvv10_gap_without_spin_orbit_coupling_eV": 4.17, "spin_orbit_coupling_included": false, "bare_ionisation_energy_eV": 7.12, "bare_electron_affinity_eV": 2.2}, "film": {"formula": "VTc", "space_group": "Pm-3m", "lattice_lengths_A": [3.003, 3.003, 3.003], "face": "(100)", "cells_in_the_ending": 1, "outer_planes_before_relaxing": "Tc, V at 1.5 Å", "on_the_relaxed_bare_face": "each element's outermost atom lies at a depth of 0.0 Å for Tc and 1.3 Å for V", "note": "The lattice lengths are the unstrained crystal's, and the bare levels the strained film's.", "bare_work_function_eV": 3.95}, "fit": "8 cells of VTc(100) on 5 of CaHCl(001), with [01-1] along [120], in 72.5 Å² and 154 atoms; the film is strained by +0.2% and +0.2% in the plane and +0.1% along its normal", "values": {"electron_barrier_eV": 1.16, "hole_barrier_eV": 3.76, "work_of_separation_J_per_m2": 0.7, "shortest_distance_across_A": 2.49, "interface_dipole_eV": 0.59}, "standard_errors": {"work_of_separation_J_per_m2": 0.02, "electron_barrier_eV": 0.18, "hole_barrier_eV": 0.18, "interface_dipole_eV": 0.15, "shortest_distance_across_A": 0.01}, "definitions": {"electron_barrier_eV": "The substrate's conduction edge less the Fermi level.", "hole_barrier_eV": "The Fermi level less the substrate's valence edge.", "work_of_separation_J_per_m2": "The energy to part the interface into two relaxed slabs, with the film still strained.", "shortest_distance_across_A": "The shortest distance between an atom of the substrate and one of the film.", "interface_dipole_eV": "How far joining raises the film's levels against the substrate's, from where a common vacuum level puts them.", "standard_errors": "Rough allowances for tied endings, a field in a slab, charge in r²SCAN's bands or a semimetal's gap on the k-mesh. They aren't statistical, and leave out the method's own error."}, "search": ["the learned potential PET-MAD, with D3's dispersion, relaxed 32 placings of 2 pairs of endings, and has a work of separation of 0.81 J/m² for this one", "CaHCl ends, before relaxing and in one cell of its face, in Cl, Ca at 1.1 Å, H₂ at 2.4 Å", "VTc ends, before relaxing and in one cell of its face, in Tc, V at 1.5 Å"], "other_endings": ["in the same DFT with VTc ending in V, Tc at 1.5 Å, which ranks 0.07 J/m² behind: electron barrier 0.81 eV, hole barrier 4.11 eV, dipole +0.88 eV and work of separation 0.66 J/m², with a bare work function of 3.89 eV for VTc and V–Cl nearest across (its joined cell's furthest atom, of V, moved 0.28 Å)", "another pair of endings ties with the first, in this ranking or in the potential's alone, so its values could have come first"], "bonding": "shortest distance across 2.49 Å (Tc–Cl, the film's atom first); contacts within 1.17 times their covalent radii and 0.7 Å of both atoms' shortest: Tc–Cl 11.0 per nm² at 2.49–2.84 Å, Tc–Ca 2.8 per nm² at 3.50 Å", "structure": {"cell_A": [[3.808, 7.615, 0.0], [-7.615, 3.808, 0.0], [0.0, 0.0, 44.8]], "symbols": "Cl Ca H H Ca Cl Cl Ca H H Ca Cl Cl Ca H H Ca Cl Cl Ca H H Ca Cl Cl Ca H H Ca Cl Cl Ca H H Ca Cl Cl Ca H H Ca Cl Cl Ca H H Ca Cl Cl Ca H H Ca Cl Cl Ca H H Ca Cl Cl Ca H H Ca Cl Cl Ca H H Ca Cl Cl Ca H H Ca Cl Cl Ca H H Ca Cl Cl Ca H H Ca Cl V Tc V Tc V Tc V Tc V Tc V Tc V Tc V Tc V Tc V Tc V Tc V Tc V Tc V Tc V Tc V Tc V Tc V Tc V Tc V Tc V Tc V Tc V Tc V Tc V Tc V Tc V Tc V Tc V Tc V Tc V Tc V Tc", "substrate_atoms": 90, "positions_from_the_learned_potential_A": [[-1.9, 3.81, 7.01], [-3.81, 5.71, 8.15], [-3.81, 3.81, 9.46], [-1.91, 5.71, 9.46], [-1.91, 3.81, 10.78], [-3.81, 5.71, 11.83], [-1.9, 3.81, 13.88], [-3.81, 5.71, 14.94], [-3.81, 3.81, 16.26], [-1.9, 5.71, 16.26], [-1.9, 3.81, 17.58], [-3.81, 5.71, 18.64], [-1.9, 3.81, 20.69], [-3.83, 5.72, 21.72], [-3.82, 3.78, 23.06], [-1.92, 5.73, 23.0], [-1.9, 3.81, 24.25], [-3.82, 5.73, 25.24], [-1.9, 7.62, 7.01], [-3.81, 9.52, 8.15], [-3.81, 7.62, 9.46], [-1.91, 9.52, 9.46], [-1.91, 7.62, 10.78], [-3.81, 9.52, 11.83], [-1.9, 7.62, 13.88], [-3.81, 9.52, 14.94], [-3.81, 7.62, 16.26], [-1.9, 9.52, 16.26], [-1.9, 7.62, 17.58], [-3.81, 9.52, 18.64], [-1.9, 7.62, 20.69], [-3.81, 9.52, 21.71], [-3.84, 7.65, 23.04], [-1.88, 9.54, 23.11], [-1.95, 7.64, 24.33], [-3.8, 9.52, 25.46], [-5.71, 3.81, 7.01], [0.0, 1.91, 8.15], [-0.0, 0.0, 9.46], [-5.71, 5.71, 9.46], [-5.71, 3.81, 10.78], [0.0, 1.9, 11.83], [-5.71, 3.81, 13.88], [0.0, 1.9, 14.94], [0.0, 0.0, 16.26], [-5.71, 5.71, 16.26], [-5.71, 3.81, 17.58], [0.0, 1.9, 18.64], [-5.71, 3.81, 20.69], [0.02, 1.9, 21.72], [-3.78, 11.38, 23.04], [-5.71, 5.71, 23.03], [-5.69, 3.82, 24.43], [0.02, 1.88, 25.24], [1.91, 3.81, 7.01], [0.0, 5.71, 8.15], [-0.0, 3.81, 9.46], [1.9, 5.71, 9.46], [1.9, 3.81, 10.78], [-0.0, 5.71, 11.83], [1.9, 3.81, 13.88], [-0.0, 5.71, 14.94], [0.0, 3.81, 16.26], [1.9, 5.71, 16.26], [1.9, 3.81, 17.58], [-0.0, 5.71, 18.64], [1.9, 3.81, 20.69], [-0.0, 5.71, 21.71], [0.02, 3.83, 23.06], [1.88, 5.69, 23.11], [1.88, 3.79, 24.44], [-0.31, 5.73, 25.48], [1.91, 7.62, 7.01], [-3.81, 1.91, 8.15], [-0.0, 7.62, 9.46], [-1.91, 1.91, 9.46], [1.9, 7.62, 10.78], [0.0, 9.52, 11.83], [1.9, 7.62, 13.88], [0.0, 9.52, 14.94], [0.0, 7.62, 16.26], [-1.9, 1.9, 16.26], [1.9, 7.62, 17.58], [0.0, 9.52, 18.64], [1.9, 7.62, 20.69], [0.0, 9.52, 21.71], [-0.0, 7.61, 23.09], [-1.89, 1.88, 22.99], [1.95, 7.58, 24.32], [-3.49, 1.88, 25.48], [3.35, 7.14, 37.79], [-2.37, 10.0, 36.53], [3.34, 7.14, 34.93], [-2.37, 9.99, 33.5], [3.34, 7.14, 31.96], [-2.38, 10.0, 30.53], [3.34, 7.17, 28.94], [-2.43, 9.96, 27.6], [1.44, 3.33, 37.79], [-4.27, 6.19, 36.53], [1.44, 3.33, 34.93], [-4.27, 6.19, 33.5], [1.44, 3.33, 31.96], [-4.28, 6.19, 30.53], [1.44, 3.34, 28.92], [-4.24, 6.16, 27.62], [-3.32, 8.09, 37.79], [-1.42, 7.14, 36.53], [-3.32, 8.09, 34.93], [-1.42, 7.14, 33.5], [-3.32, 8.09, 31.96], [-1.42, 7.13, 30.54], [-3.33, 8.07, 28.94], [-1.34, 7.06, 27.64], [-0.46, 9.04, 37.79], [1.44, 8.09, 36.53], [-0.47, 9.04, 34.93], [1.44, 8.09, 33.5], [-0.47, 9.04, 31.97], [1.44, 8.1, 30.54], [-0.51, 9.04, 28.97], [1.36, 8.18, 27.64], [-5.22, 4.28, 37.79], [-3.32, 3.33, 36.53], [-5.23, 4.28, 34.93], [-3.32, 3.33, 33.5], [-5.23, 4.28, 31.96], [-3.33, 3.34, 30.53], [-5.23, 4.28, 28.92], [-3.38, 3.27, 27.61], [-2.37, 5.23, 37.79], [-0.47, 4.28, 36.53], [-2.37, 5.24, 34.93], [-0.47, 4.28, 33.5], [-2.37, 5.23, 31.96], [-0.46, 4.28, 30.53], [-2.37, 5.23, 28.94], [-0.41, 4.36, 27.61], [0.49, 6.19, 37.79], [2.39, 5.24, 36.53], [0.49, 6.19, 34.93], [2.39, 5.23, 33.5], [0.48, 6.19, 31.96], [2.39, 5.24, 30.52], [0.53, 6.2, 28.97], [2.45, 5.28, 27.6], [-1.41, 2.38, 37.79], [0.48, 1.43, 36.53], [-1.42, 2.38, 34.93], [0.49, 1.43, 33.5], [-1.42, 2.38, 31.96], [0.49, 1.43, 30.53], [-1.42, 2.4, 28.94], [0.46, 1.46, 27.62]], "relaxed_positions_A": [[-1.9, 3.81, 7.01], [-3.81, 5.71, 8.15], [-3.81, 3.81, 9.46], [-1.91, 5.71, 9.46], [-1.91, 3.81, 10.78], [-3.81, 5.71, 11.83], [-1.9, 3.81, 13.88], [-3.81, 5.71, 14.94], [-3.81, 3.81, 16.26], [-1.9, 5.71, 16.26], [-1.9, 3.81, 17.58], [-3.81, 5.71, 18.64], [-1.9, 3.81, 20.69], [-3.82, 5.72, 21.73], [-3.81, 3.79, 23.05], [-1.92, 5.72, 23.01], [-1.9, 3.81, 24.31], [-3.84, 5.75, 25.26], [-1.9, 7.62, 7.01], [-3.81, 9.52, 8.15], [-3.81, 7.62, 9.46], [-1.91, 9.52, 9.46], [-1.91, 7.62, 10.78], [-3.81, 9.52, 11.83], [-1.9, 7.62, 13.88], [-3.81, 9.52, 14.94], [-3.81, 7.62, 16.26], [-1.9, 9.52, 16.26], [-1.9, 7.62, 17.58], [-3.81, 9.52, 18.64], [-1.9, 7.62, 20.69], [-3.81, 9.52, 21.72], [-3.83, 7.65, 23.03], [-1.88, 9.54, 23.08], [-1.95, 7.64, 24.32], [-3.8, 9.52, 25.46], [-5.71, 3.81, 7.01], [0.0, 1.91, 8.15], [-0.0, 0.0, 9.46], [-5.71, 5.71, 9.46], [-5.71, 3.81, 10.78], [0.0, 1.9, 11.83], [-5.71, 3.81, 13.88], [0.0, 1.9, 14.94], [0.0, 0.0, 16.26], [-5.71, 5.71, 16.26], [-5.71, 3.81, 17.58], [0.0, 1.9, 18.64], [-5.71, 3.81, 20.69], [0.01, 1.9, 21.73], [-3.78, 11.39, 23.03], [-5.71, 5.71, 23.02], [-5.69, 3.82, 24.38], [0.03, 1.86, 25.26], [1.91, 3.81, 7.01], [0.0, 5.71, 8.15], [-0.0, 3.81, 9.46], [1.9, 5.71, 9.46], [1.9, 3.81, 10.78], [0.0, 5.71, 11.83], [1.9, 3.81, 13.88], [0.0, 5.71, 14.94], [0.0, 3.81, 16.26], [1.9, 5.71, 16.26], [1.9, 3.81, 17.58], [0.0, 5.71, 18.64], [1.9, 3.81, 20.69], [-0.01, 5.71, 21.73], [0.01, 3.83, 23.05], [1.89, 5.69, 23.08], [1.88, 3.8, 24.39], [-0.23, 5.73, 25.48], [1.91, 7.62, 7.01], [-3.81, 1.91, 8.15], [-0.0, 7.62, 9.46], [-1.91, 1.91, 9.46], [1.9, 7.62, 10.78], [0.0, 9.52, 11.83], [1.9, 7.62, 13.88], [0.0, 9.52, 14.94], [0.0, 7.62, 16.26], [-1.9, 1.9, 16.26], [1.9, 7.62, 17.58], [0.0, 9.52, 18.64], [1.9, 7.62, 20.69], [0.01, 9.52, 21.73], [0.0, 7.62, 23.07], [-1.89, 1.89, 23.01], [1.95, 7.59, 24.32], [-3.57, 1.88, 25.48], [3.34, 7.14, 37.85], [-2.37, 10.0, 36.58], [3.34, 7.14, 34.99], [-2.37, 10.0, 33.55], [3.34, 7.14, 31.99], [-2.37, 10.0, 30.58], [3.35, 7.17, 28.97], [-2.42, 10.0, 27.67], [1.44, 3.33, 37.85], [-4.28, 6.19, 36.58], [1.43, 3.34, 34.99], [-4.28, 6.19, 33.55], [1.44, 3.33, 31.99], [-4.28, 6.19, 30.58], [1.44, 3.32, 28.97], [-4.24, 6.17, 27.68], [-3.32, 8.09, 37.85], [-1.42, 7.14, 36.58], [-3.33, 8.09, 34.99], [-1.42, 7.14, 33.55], [-3.32, 8.09, 31.99], [-1.43, 7.14, 30.59], [-3.34, 8.07, 28.97], [-1.35, 7.07, 27.72], [-0.46, 9.04, 37.85], [1.43, 8.09, 36.58], [-0.47, 9.05, 34.99], [1.44, 8.09, 33.55], [-0.47, 9.04, 31.99], [1.44, 8.09, 30.59], [-0.52, 9.04, 29.0], [1.37, 8.17, 27.72], [-5.22, 4.28, 37.85], [-3.33, 3.34, 36.58], [-5.23, 4.29, 34.99], [-3.32, 3.33, 33.55], [-5.23, 4.28, 31.99], [-3.33, 3.34, 30.58], [-5.23, 4.3, 28.97], [-3.37, 3.25, 27.67], [-2.37, 5.24, 37.85], [-0.47, 4.29, 36.58], [-2.37, 5.24, 34.99], [-0.47, 4.29, 33.55], [-2.37, 5.23, 31.99], [-0.46, 4.28, 30.58], [-2.36, 5.23, 28.98], [-0.42, 4.37, 27.67], [0.49, 6.19, 37.85], [2.39, 5.24, 36.58], [0.48, 6.19, 34.99], [2.39, 5.24, 33.55], [0.49, 6.19, 31.99], [2.39, 5.23, 30.58], [0.53, 6.19, 29.0], [2.44, 5.23, 27.67], [-1.42, 2.38, 37.85], [0.48, 1.43, 36.58], [-1.42, 2.38, 34.99], [0.48, 1.43, 33.55], [-1.42, 2.39, 31.99], [0.49, 1.43, 30.58], [-1.43, 2.39, 28.98], [0.45, 1.45, 27.68]], "largest_force_eV_per_A": 0.049}, "run_times": ["structure search with the learned potential PET-MAD and D3 (154 atoms): 239 s on 16 vCPUs (AMD EPYC).", "r²SCAN+rVV10 potentials and edges of a bulk crystal in our DFT code (6 atoms): 4 s on 16 vCPUs (AMD EPYC).", "HSE06 band edges of a bulk crystal in our DFT code (6 atoms): 6 s on 16 vCPUs (AMD EPYC).", "r²SCAN+rVV10 relaxation of a slab in our DFT code, 5 runs (64 to 154 atoms): 37 to 854 s each on 16 vCPUs (AMD EPYC).", "r²SCAN+rVV10 single point of a slab in our DFT code, 5 runs (64 to 154 atoms): 77 to 544 s each on 16 vCPUs (AMD EPYC, Intel Xeon)."]}